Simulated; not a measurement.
{"property": "how strain changes a point defect's energies", "host": "wurtzite GaN", "formula": "GaN", "defect": "B on a site of Ga paired with O on a site of N", "symbol": "B_Ga–O_N", "method": "Plane-wave PAW DFT, in a supercell of 156 sites with one k-point away from Γ, Gaussian smearing of 0.01 eV and no symmetry, at 0 K and without vibrations, dispersion or spin–orbit coupling. Each charge starts from its own lowest site, structure and spin, which a search of many sites, rebonded shapes and random moves had found in r²SCAN and HSE06, without strain and with an older build. HSE06 relaxed the atoms to 0.005 eV/Å without strain, and to 0.01 at each strain of the series. DD-r²SCAN and r²SCAN each moved the atoms again, without strain. Each method has its own lattice and elastic constants, and its cutoff's middle is 510 eV in HSE06, 570 eV in DD-r²SCAN and 570 eV in r²SCAN. DD-r²SCAN is a dielectric-dependent global hybrid on r²SCAN, whose 18.4% of exact exchange is the inverse of r²SCAN's optical permittivity. G₀W₀ gives only the slope of the host's gap, on r²SCAN's orbitals and lattice and among 6×6×2 k-points, and warned that its gap or screening isn't converged. Each relaxed cell was searched for lower electronic states. A strained one starts from the unstrained structure and magnetic order, so another form may come lower under strain. Dipoles come from the stress less the perfect supercell's, averaged over the defect's own symmetry. Charged formation energies have Kumagai and Oba's correction, with r²SCAN's static permittivity and its slope in the strain. Their dipoles take the band edge's own slope, in place of the program's estimated offset.", "known_error": "Against measurements, and as a share of their mean size, HSE06 missed the volumes of 12 dopants in Si, Ge, GaAs and diamond by 20% on average, the pressure shifts of 16 levels in Si, Ge, GaAs and InP by 19%, and the traceless dipoles of 6 defects in Si and diamond by 26%, with every clear sign right. Most of those levels' shifts are largely the band's own. No other host was checked, and so no oxide or nitride.", "definitions": "Strain and stress are positive in tension. The conventional cell's a lies along x and its b in the plane of x and y, and tensors are listed as xx, yy, zz, yz, xz and xy. The elastic dipole is minus the formation energy's slope in the strain, with the atoms' chemical potentials fixed. The relaxation volume is that energy's slope in the pressure, where 1 Å³ is 6.24 meV/GPa. It's the crystal's change of volume at a fixed number of sites. An atom's listed neighbours are only its nearest, and may leave out bonds that are over about a tenth longer. A charged defect's values depend on where its electrons go, and have the Fermi level tied to the valence band's top unless they name the conduction band. Where a strain splits either edge, dipoles and slopes take its mean, while the series takes the highest valence state and the lowest conduction one. Under biaxial strain the crystal is a film on the named plane with a free face, and under uniaxial stress a bar along the named direction with free sides, both by linear elasticity. Slopes are for the printed orientation under each equivalent plane or direction. The series takes at each sign the one that lowers the energy most, as if the defect could turn. The values hold only for the printed form and its copies under the host's symmetry. Any form on an unlike site or along an unlike bond (basal instead of along c, or the reverse) wasn't strained, though it can lie close in energy and have slopes of the other sign.", "notes": [], "host_crystal": {"space_group": "P6_3mc", "a_b_c_Å": {"HSE06": [3.185, 3.185, 5.178], "DD-r²SCAN": [3.171, 3.171, 5.157], "r²SCAN": [3.184, 3.184, 5.184]}, "volume_per_atom_Å3": {"HSE06": 11.37, "DD-r²SCAN": 11.23, "r²SCAN": 11.38}, "bulk_modulus_GPa": {"HSE06": 199, "DD-r²SCAN": 209, "r²SCAN": 196}, "elastic_constants_in_HSE06_GPa": {"C11": 368, "C12": 134, "C13": 96, "C33": 402, "C44": 101, "C66": 117}, "band_gap_eV": {"HSE06": 3.22, "DD-r²SCAN": 3.81, "r²SCAN": 2.37}, "gap_under_pressure_meV_per_GPa": {"HSE06": 38.6, "DD-r²SCAN": 37.6, "r²SCAN": 35.7, "G₀W₀": 46.2}, "dipole_to_add_per_unit_charge_for_the_conduction_band_in_HSE06_eV": [5.9, 5.9, 11.2, 0.0, 0.0, 0.0]}, "states": [{"charge": 1, "net_spin_μB": 0, "structure_in_HSE06": {"point_group_within_0.1_Å": "m", "in_words": "One B has 3 N at 1.53 Å, and lies 0.51 Å from a site of Ga, which in the perfect crystal has 4 neighbours at a mean 1.95 Å. One O has 3 Ga at 1.92 to 1.93 Å, and lies 0.23 Å from a site of N, which in the perfect crystal has 4 neighbours at a mean 1.95 Å. The host's other largest moves are N by 0.31 Å, N by 0.31 Å and N by 0.31 Å.", "nearest_atoms_Å": ["O 0.00 1.27 -0.45", "B 0.00 -1.27 0.44", "N -1.32 -1.64 -0.23", "N 1.32 -1.64 -0.23", "N 0.00 -0.90 1.93", "Ga -1.62 2.03 0.26", "Ga 1.62 2.03 0.25", "Ga 0.00 1.10 -2.36"]}, "Bader_charges_and_volumes_in_HSE06": "B +2.23 e and 2.2 Å³; O -1.35 e and 13.4 Å³; the perfect host's Ga +1.69 e and 9.1 Å³; the perfect host's N -1.69 e and 13.7 Å³", "elastic_dipole_eV": {"HSE06": [-13.6, -1.9, -16.0, -4.9, 0.0, 0.0], "DD-r²SCAN": [-13.8, -2.2, -16.5, -5.0, 0.0, 0.0], "r²SCAN": [-12.8, -1.7, -15.7, -4.7, 0.0, 0.0]}, "relaxation_volume_Å3": {"HSE06": -8.5, "DD-r²SCAN": -8.3, "r²SCAN": -8.2}, "relaxation_volume_with_the_Fermi_level_at_the_conduction_band_Å3": {"HSE06": -2.3, "DD-r²SCAN": -2.3, "r²SCAN": -2.5}, "slopes_of_the_formation_energy": {"meV_per_%_of_biaxial_strain": {"(0 0 1)": {"HSE06": 78, "DD-r²SCAN": 80, "r²SCAN": 72}}, "meV_per_%_of_strain_under_uniaxial_stress": {"[1 0 0]": {"HSE06": 104, "DD-r²SCAN": 104, "r²SCAN": 98}, "[1 1 0], [0 1 0]": {"HSE06": -12, "DD-r²SCAN": -12, "r²SCAN": -12}}}}], "agreement_of_the_methods": "Each of the defect's volumes and slopes has 3 methods. Of the 5 that aren't close to zero, they agree on every sign, and their range is a median 6% of the largest size.", "series_in_HSE06": {"hydrostatic_pressure": {"volume_change_%": [-1.5, 0.0, 1.5], "pressure_GPa": [3.09, 0.0, -2.88], "band_gap_eV": [3.341, 3.225, 3.11], "charge_+1": {"change_in_formation_energy_meV": [-163, 0, 152], "the_same_at_the_conduction_band_meV": [-47, 0, 37], "mean_distance_from_B_to_its_3_nearest_N_Å": [1.524, 1.529, 1.534], "mean_distance_from_O_to_its_3_nearest_Ga_Å": [1.914, 1.92, 1.926]}}, "biaxial_strain_on_(0 0 1)": {"strain_%": [-2.0, -1.0, 0.0, 1.0, 2.0], "stress_GPa": [-9.77, -4.71, 0.0, 4.37, 8.4], "volume_change_per_unit_strain": 1.52, "band_gap_eV": [3.321, 3.282, 3.225, 3.094, 2.944], "rise_of_the_valence_top_beyond_its_mean_slope_meV": [15, 4, 0, 62, 137], "charge_+1": {"change_in_formation_energy_meV": [-187, -85, 0, 127, 244], "the_same_at_the_conduction_band_meV": [-91, -28, 0, -4, -37], "mean_distance_from_B_to_its_3_nearest_N_Å": [1.521, 1.525, 1.529, 1.532, 1.536], "mean_distance_from_O_to_its_3_nearest_Ga_Å": [1.913, 1.917, 1.92, 1.924, 1.929]}}, "uniaxial_stress_along_[1 0 0]_unless_another_is_named": {"strain_%": [-1.0, 0.0, 1.0], "stress_GPa": [-3.15, 0.0, 3.02], "volume_change_per_unit_strain": 0.52, "band_gap_eV": [3.206, 3.225, 3.166], "rise_of_the_valence_top_beyond_its_mean_slope_meV": [39, 0, 36], "charge_+1": {"direction": ["[1 0 0]", null, "[1 1 0]"], "change_in_formation_energy_meV": [-66, 0, 19], "the_same_at_the_conduction_band_meV": [-85, 0, -40], "mean_distance_from_B_to_its_3_nearest_N_Å": [1.525, 1.529, 1.529], "mean_distance_from_O_to_its_3_nearest_Ga_Å": [1.916, 1.92, 1.92]}}}, "run_times": ["HSE06 relaxation and search for lower states of the perfect supercell, in the DFT code (156 atoms): 30 s on one H200.", "HSE06 relaxation and search for lower states, in the DFT code (156 atoms): 44 s on one H200.", "HSE06 relaxations and searches for lower states under strain of the perfect supercell, in the DFT code, 3 runs (156 atoms): 46 to 88 s each on one H200.", "HSE06 relaxations and searches for lower states under strain of the perfect supercell, in the DFT code (156 atoms): 52 s on one H100.", "HSE06 relaxations and searches for lower states under strain, in the DFT code (156 atoms): 207 s on one H200.", "DD-r²SCAN relaxation and search for lower states of the perfect supercell, in the DFT code (156 atoms): 40 s on one H200.", "DD-r²SCAN relaxation and search for lower states, in the DFT code (156 atoms): 43 s on one H200.", "r²SCAN relaxation and search for lower states of the perfect supercell, in the DFT code (156 atoms): 181 s on 8 vCPUs (AMD EPYC).", "r²SCAN relaxation and search for lower states, in the DFT code (156 atoms): 195 s on 8 vCPUs (AMD EPYC)."]}